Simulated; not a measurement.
{"formula": "NaLaCu2F8", "space_group": "I422", "property": "effective masses", "method": {"name": "r²SCAN without spin–orbit coupling or phonons, as the bare bands' conductivity masses, averaged over each edge's carriers at 300 K", "program": "The DFT code and BoltzTraP2 26.3.1"}, "notes": ["A carrier's mass is the harmonic mean over directions.", "The distance to the next band is the least at one k-point, among the states within 0.1 eV of the edge.", "The moments are held in their order, which a real crystal may have lost at 300 K. Another order, even of nearly the same energy, can halve or double a heavy mass.", "Values are capped at 50 mₑ. A heavier mass is only rough, and the interpolation's noise can make it far too light.", "The remaining notes are on the crystal's structure and ground state.", "r²SCAN can choose the wrong magnetic order, or give one to a crystal that really has none."], "caution": "Some of these results are doubtful; see the notes after them.", "values": {"electron_mass_mₑ": "over 50", "electron_masses_by_direction_mₑ": {"in the ab plane": 49, "along c": "over 50"}, "electron_density_of_states_mass_mₑ": 28, "effective_density_of_conduction_states_at_300_K_per_cm3": 3.6e+21, "distance_to_the_next_conduction_band_of_its_spin_eV": 0.0, "hole_mass_mₑ": 46, "hole_masses_by_direction_mₑ": {"in the ab plane": 31, "along c": "over 50"}, "hole_density_of_states_mass_mₑ": 18, "effective_density_of_valence_states_at_300_K_per_cm3": 2e+21, "distance_to_the_next_valence_band_of_its_spin_eV": 0.0}, "structure": {"cell": {"a": 5.503, "c": 10.535}, "sites": [["Na", "2a", 0, 0, 0], ["La", "2b", 0, 0, 0.5], ["Cu", "4d", 0, 0.5, 0.25], ["F", "16k", 0.1737, 0.3247, 0.6252]], "relaxed_in": "r²SCAN", "starting_structure": "a guess, made by putting other elements into another crystal's structure, and relaxing or resizing it with learned potentials"}, "ground_state": {"method": "r²SCAN", "program": "dft", "energy_above_hull_meV_per_atom": 14, "magnetic_order": "antiferromagnetic"}, "notes_on_the_results": {"notes": ["Electrons: 48.9 mₑ in the ab plane and 280 along c, with a harmonic mean of 68. Their density-of-states mass, with all bands and valleys, is 27.6 mₑ. Two bands of one spin meet at the edge, to within 5 meV.", "Holes: 30.9 mₑ in the ab plane and 8500 along c, with a harmonic mean of 46.2. Their density-of-states mass, with all bands and valleys, is 18.3 mₑ. At the edge's own wavevector, the next band of its spin lies 0.09 eV lower. Among the states within 0.1 eV of the edge, that vertical distance falls to zero.", "The gap of these bands, 2.40 eV, is well under HSE06's, 5.53, but HSE06 can overstate the gaps of such compounds, so either may be the nearer.", "The magnetic cell is twice as large as the crystal's primitive cell. That folds the bands, so the next band can be the same one, brought from another wavevector.", "The remaining notes are on the crystal's structure and ground state.", "Without a U, the gap in r²SCAN of a compound with moments on an open d shell can be several times too narrow."], "on_the_method": {"known_error": "We have no test on magnets or on bands as narrow as its electrons' and holes', whose masses depend strongly on the functional, and whose real carriers often hop as small polarons."}}, "run_times": {"this_property": ["r²SCAN single point with band energies, 5 runs (24 atoms, 128 k-points, spin-polarised): from 8 s (bands at 1 k-point) to 86 s (bands at 320 k-points) on 16 vCPUs, summing to 4.2 min.", "BoltzTraP2, band interpolation and Boltzmann transport (24 atoms, 20 bands, 30 irreducible k-points): 6 s on 4 vCPUs (AMD EPYC).", "Together these used 67 vCPU-minutes."]}}